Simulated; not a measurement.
{"series": "Ordered monolayers: R = butyl; bare Re(0001); 4.36 molecules per nm²", "what_changes": "the head", "about": "These values are gathered from the members' own records, and the series may have further members that aren't given here. A pair of members is compared in the methods that have both. The methods disagree on it if two put it in opposite orders, each by more than any stated margin, and it's otherwise too close to tell if one is within that margin. Signs are counted likewise. A percentage is null where the mean size is within the margin. Agreement between methods doesn't show that they're right.", "quantities": [{"quantity": "the energy of the equation, per molecule, in eV", "methods_and_checks": ["Plane-wave PAW DFT in VASP 6.6.1, at 0 K with no vibrations. rev-vdW-DF2 relaxed the structures, and r²SCAN+rVV10, optB88-vdW and BEEF-vdW are single points on those. These calculations missed our marks against measured monolayers, as their changes of work function are off by 69 to 87%, mostly too negative, and their energies are unchecked. A second, harder search of 55 random layers found a packing over 0.1 eV lower for 3 of them, by up to 0.3 eV (16%). It moved their changes of work function, which depend strongly on the packing, by about 0.14 eV (12%) on average, and by up to 1.6 eV."], "members": [{"member": "R–COOH → RCOO* + ½ H₂", "rev-vdW-DF2": -1.8, "r²SCAN+rVV10": -1.94, "optB88-vdW": -2.0, "BEEF-vdW": -1.37}, {"member": "R–NH₂ → RNH₂*", "rev-vdW-DF2": -1.24, "r²SCAN+rVV10": -1.31, "optB88-vdW": -1.33, "BEEF-vdW": -0.87}, {"member": "R–PO(OH)₂ → RPO₃H* + ½ H₂", "rev-vdW-DF2": -2.56, "r²SCAN+rVV10": -2.81, "optB88-vdW": -2.73, "BEEF-vdW": -1.93}, {"member": "R–SH → RS* + ½ H₂", "rev-vdW-DF2": -2.3, "r²SCAN+rVV10": -2.45, "optB88-vdW": -2.31, "BEEF-vdW": -1.85}], "agreement": {"margin": 0.1, "all methods": {"on_each_member's_sign": {"agree": 4, "disagree": 0}, "on_each_pair's_order": {"agree": 5, "disagree": 0, "too_close_to_tell": 1}}, "r²SCAN+rVV10 against rev-vdW-DF2": {"on_each_member's_sign": {"agree": 4, "disagree": 0}, "on_each_pair's_order": {"agree": 6, "disagree": 0}, "mean_difference": -0.153, "mean_absolute_difference_as_percent_of_the_mean_size": 7.7, "mean_absolute_difference_in_changes_between_members_as_percent_of_their_mean_size": 12.3}, "optB88-vdW against rev-vdW-DF2": {"on_each_member's_sign": {"agree": 4, "disagree": 0}, "on_each_pair's_order": {"agree": 6, "disagree": 0}, "mean_difference": -0.118, "mean_absolute_difference_as_percent_of_the_mean_size": 5.9, "mean_absolute_difference_in_changes_between_members_as_percent_of_their_mean_size": 14.6}, "BEEF-vdW against rev-vdW-DF2": {"on_each_member's_sign": {"agree": 4, "disagree": 0}, "on_each_pair's_order": {"agree": 5, "disagree": 0, "too_close_to_tell": 1}, "mean_difference": 0.47, "mean_absolute_difference_as_percent_of_the_mean_size": 23.8, "mean_absolute_difference_in_changes_between_members_as_percent_of_their_mean_size": 17.9}}}, {"quantity": "the change of work function, in eV", "methods_and_checks": ["Plane-wave PAW DFT in VASP 6.6.1, at 0 K with no vibrations. rev-vdW-DF2 relaxed the structures, and r²SCAN+rVV10, optB88-vdW and BEEF-vdW are single points on those. These calculations missed our marks against measured monolayers, as their changes of work function are off by 69 to 87%, mostly too negative, and their energies are unchecked. A second, harder search of 55 random layers found a packing over 0.1 eV lower for 3 of them, by up to 0.3 eV (16%). It moved their changes of work function, which depend strongly on the packing, by about 0.14 eV (12%) on average, and by up to 1.6 eV."], "members": [{"member": "R–COOH → RCOO* + ½ H₂", "rev-vdW-DF2": -1.55, "r²SCAN+rVV10": -1.63, "optB88-vdW": -1.49, "BEEF-vdW": -1.42}, {"member": "R–NH₂ → RNH₂*", "rev-vdW-DF2": -2.8, "r²SCAN+rVV10": -2.93, "optB88-vdW": -2.79, "BEEF-vdW": -2.74}, {"member": "R–PO(OH)₂ → RPO₃H* + ½ H₂", "rev-vdW-DF2": -2.65, "r²SCAN+rVV10": -2.68, "optB88-vdW": -2.59, "BEEF-vdW": -2.48}, {"member": "R–SH → RS* + ½ H₂", "rev-vdW-DF2": -1.76, "r²SCAN+rVV10": -1.81, "optB88-vdW": -1.7, "BEEF-vdW": -1.62}], "agreement": {"margin": 0.3, "all methods": {"on_each_member's_sign": {"agree": 4, "disagree": 0}, "on_each_pair's_order": {"agree": 4, "disagree": 0, "too_close_to_tell": 2}}, "r²SCAN+rVV10 against rev-vdW-DF2": {"on_each_member's_sign": {"agree": 4, "disagree": 0}, "on_each_pair's_order": {"agree": 4, "disagree": 0, "too_close_to_tell": 2}, "mean_difference": -0.0725, "mean_absolute_difference_as_percent_of_the_mean_size": 3.3, "mean_absolute_difference_in_changes_between_members_as_percent_of_their_mean_size": 7.1}, "optB88-vdW against rev-vdW-DF2": {"on_each_member's_sign": {"agree": 4, "disagree": 0}, "on_each_pair's_order": {"agree": 4, "disagree": 0, "too_close_to_tell": 2}, "mean_difference": 0.0475, "mean_absolute_difference_as_percent_of_the_mean_size": 2.2, "mean_absolute_difference_in_changes_between_members_as_percent_of_their_mean_size": 3.2}, "BEEF-vdW against rev-vdW-DF2": {"on_each_member's_sign": {"agree": 4, "disagree": 0}, "on_each_pair's_order": {"agree": 4, "disagree": 0, "too_close_to_tell": 2}, "mean_difference": 0.125, "mean_absolute_difference_as_percent_of_the_mean_size": 5.7, "mean_absolute_difference_in_changes_between_members_as_percent_of_their_mean_size": 7.3}}}]}